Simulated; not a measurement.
{"material": "Fm-3m RbH(100) on Amm2 La₄O₄Se₃(100)", "family": "junctions of semiconductors and insulators", "design": {"substrate": "La4O4Se3", "film": "RbH", "fit": 1}, "method": "One abrupt interface between two stoichiometric slabs in vacuum, at 0 K, with the film strained to the substrate. Indices are on the axes of each space group's standard setting. Each crystal was relaxed beforehand in r²SCAN+rVV10 in VASP. The learned potential PET-MAD ranked its faces and endings, and with D3 chose the arrangement, and but for magnetic metals and some other magnets set the film's thinning and inner displacements and each slab's far face, which DFT holds as they are. r²SCAN+rVV10 in our DFT code (PAW, 480 eV, dipole correction) relaxed up to 6 Å on each side of the interface, and the same atoms of each slab alone, for up to three pairs of endings. The values are those of the pair with the highest work of separation less the cost of its two cuts, which is the potential's less what the bare slabs gain in DFT. Band edges are those of the unstrained bulk crystals in HSE06, plus any spin–orbit shift from r²SCAN in VASP, lined up by the atoms' potentials in each slab's middle, and followed to the interface along any field there.", "check_against_measurements": {"summary": "The valence offsets were compared with published measurements on 103 pairs, whatever face was measured, and the conduction offsets on 40, many of them derived from measured gaps. They were 0.91 and 0.93 eV off (root mean square). Half of the valence offsets were within 0.38 eV, but 19 missed by over 1 eV, and the worst by 3.9 eV. Sorted afterwards, those with a face that is said to be made neutral by a partly filled plane, or with a warning of a field, did no better than predicting no change, and those with a gap of over 6 eV were about 1.2 eV off. The work and the dipole are unchecked. About a fifth of the library was added after this comparison: most of its magnets, ordered alloys and semimetals, every crystal of over 24 atoms, and those with Pr, Nd or a noble gas.", "properties": {"valence offset": {"bar": "missed, with a mean error in a change of 0.92 eV, against a bar of 0.35 and 1.76 for predicting no change", "least_change_taken_as_resolved": "0.95 eV"}, "conduction offset": {"bar": "missed, with a mean error in a change of 0.70 eV, against a bar of 0.35 and 1.42 for predicting no change", "least_change_taken_as_resolved": "0.95 eV"}}}, "known_limit": "Our DFT code often warns that a k-mesh, which is shifted off Γ, lacks the crystal's symmetry. For 107 bulk crystals with that warning, the HSE06 gaps were within 0.1 eV of VASP's. Its effect on the slabs is untested.", "warnings": ["Nothing tests how far the two crystals would react in time, or whether this interface could be grown. Other faces, endings or oxygen contents can give very different values."], "caution": "Some of these results are doubtful; see the notes after them.", "substrate": {"formula": "La4O4Se3", "space_group": "Amm2", "lattice_lengths_A": [8.534, 4.092, 13.157], "face": "(100)", "cells_in_the_ending": 2, "outer_planes_before_relaxing": "LaOSe, La₂O₂ at 2.0 Å", "on_the_relaxed_bare_face": "each element's outermost atom lies at a depth of 0.0 Å for Se, 0.2 Å for O and 0.3 Å for La", "hse06_gap_eV": 2.23, "r2scan_rvv10_gap_without_spin_orbit_coupling_eV": 1.81, "spin_orbit_coupling_included": true, "bare_ionisation_energy_eV": 4.93, "bare_electron_affinity_eV": 2.7}, "film": {"formula": "RbH", "space_group": "Fm-3m", "lattice_lengths_A": [5.961, 5.961, 5.961], "face": "(100)", "cells_in_the_ending": 1, "outer_planes_before_relaxing": "RbH, RbH at 3.0 Å", "on_the_relaxed_bare_face": "each element's outermost atom lies at a depth of 0.0 Å for Rb and 0.1 Å for H", "note": "The lattice lengths are the unstrained crystal's, and the bare levels the strained film's.", "hse06_gap_eV": 3.9, "r2scan_rvv10_gap_without_spin_orbit_coupling_eV": 3.24, "spin_orbit_coupling_included": true, "bare_ionisation_energy_eV": 4.02, "bare_electron_affinity_eV": 0.12}, "fit": "3 cells of RbH(100) on 2 of La₄O₄Se₃(100), with [011] along [010], in 53.8 Å² and 108 atoms; the film is strained by +4.1% and −2.9% in the plane and −0.1% along its normal", "values": {"valence_offset_eV": 0.13, "conduction_offset_eV": 1.81, "work_of_separation_J_per_m2": 0.4, "shortest_distance_across_A": 2.46, "interface_dipole_eV": -0.78, "alignment": "between types I and II, as the two valence edges are nearly level"}, "standard_errors": {}, "definitions": {"valence_offset_eV": "The film's valence edge less the substrate's.", "conduction_offset_eV": "The film's conduction edge less the substrate's.", "work_of_separation_J_per_m2": "The energy to part the interface into two relaxed slabs, with the film still strained.", "shortest_distance_across_A": "The shortest distance between an atom of the substrate and one of the film.", "interface_dipole_eV": "How far joining raises the film's levels against the substrate's, from where a common vacuum level puts them."}, "search": ["the learned potential PET-MAD, with D3's dispersion, relaxed 32 placings, and has a work of separation of 0.46 J/m² for this one", "La₄O₄Se₃(100) is made neutral by a partly filled outer plane, and ends, before relaxing and in 2 cells of its face, in LaOSe, La₂O₂ at 2.0 Å", "RbH ends, before relaxing and in one cell of its face, in RbH, RbH at 3.0 Å"], "other_endings": [], "bonding": "shortest distance across 2.46 Å (H–La, the film's atom first); contacts within 1.17 times their covalent radii and 0.7 Å of both atoms' shortest: H–La 1.9 per nm² at 2.46 Å, Rb–O 1.9 per nm² at 2.90 Å, Rb–Se 1.9 per nm² at 3.19 Å", "structure": {"cell_A": [[4.092, 0.0, 0.0], [0.0, 13.157, 0.0], [0.0, 0.0, 60.48]], "symbols": "La Se O La La O O Se Se La O La O Se Se O O La La La O Se La O Se La La O O Se Se La O La O Se Se O O La La La O Se La O Se La La O O Se Se La O La O Se Se O O La La O La Se Rb H Rb H Rb H Rb H Rb H Rb H Rb H Rb H Rb H Rb H Rb H Rb H Rb H Rb H Rb H Rb H Rb H Rb H Rb H Rb H Rb H", "substrate_atoms": 66, "positions_from_the_learned_potential_A": [[2.04, 6.56, 7.59], [0.0, 4.23, 7.3], [4.09, 7.72, 7.54], [2.04, 2.47, 9.2], [4.09, 9.02, 9.47], [0.0, 1.4, 9.4], [2.05, 7.85, 9.52], [4.09, 4.76, 10.11], [2.05, 11.38, 10.21], [4.09, 0.33, 11.43], [2.05, 1.6, 11.49], [2.05, 6.71, 11.61], [4.09, 8.06, 11.58], [4.09, 4.71, 12.74], [2.05, 11.29, 12.74], [4.09, 1.18, 13.68], [2.05, 7.76, 13.68], [2.05, 2.44, 13.74], [0.0, 9.02, 13.74], [2.05, 6.58, 15.76], [2.05, 1.14, 15.76], [-0.0, 4.08, 15.76], [-0.0, 13.16, 15.76], [-0.0, 7.72, 15.76], [2.05, 10.66, 15.76], [2.05, 2.44, 17.78], [0.0, 9.02, 17.78], [4.09, 1.18, 17.84], [2.05, 7.76, 17.84], [4.09, 4.71, 18.79], [2.05, 11.29, 18.79], [-0.0, 0.24, 20.03], [2.05, 1.53, 20.03], [2.05, 6.82, 20.03], [4.09, 8.11, 20.03], [4.09, 4.71, 21.27], [2.05, 11.29, 21.27], [4.09, 1.18, 22.22], [2.05, 7.76, 22.22], [2.05, 2.44, 22.28], [0.0, 9.02, 22.28], [2.05, 6.58, 24.3], [2.05, 1.14, 24.3], [-0.0, 4.08, 24.3], [-0.0, 13.16, 24.3], [-0.0, 7.72, 24.3], [2.05, 10.66, 24.3], [2.05, 2.44, 26.32], [0.0, 9.02, 26.32], [4.09, 1.18, 26.38], [2.05, 7.76, 26.38], [4.09, 4.63, 27.3], [2.05, 11.28, 27.31], [4.09, 0.15, 28.47], [2.04, 1.47, 28.49], [2.04, 6.84, 28.6], [4.09, 8.13, 28.54], [0.0, 4.78, 29.86], [2.03, 11.3, 29.87], [0.0, 1.27, 30.57], [2.04, 7.92, 30.63], [2.04, 2.43, 30.62], [4.08, 9.01, 30.78], [2.05, 1.15, 32.58], [0.01, 13.1, 32.54], [1.92, 10.71, 32.73], [2.54, 10.81, 53.18], [0.49, 8.62, 53.1], [0.51, 8.63, 50.2], [2.54, 10.82, 50.21], [2.54, 10.81, 47.22], [0.5, 8.62, 47.22], [0.5, 8.62, 44.24], [2.54, 10.81, 44.24], [2.54, 10.81, 41.27], [0.5, 8.62, 41.27], [0.57, 8.49, 38.4], [2.52, 10.88, 38.31], [3.37, 10.49, 35.56], [0.86, 8.34, 35.71], [2.54, 6.43, 53.18], [0.49, 4.23, 53.1], [0.51, 4.24, 50.2], [2.54, 6.43, 50.21], [2.54, 6.43, 47.22], [0.5, 4.24, 47.22], [0.5, 4.24, 44.24], [2.54, 6.43, 44.24], [2.54, 6.43, 41.27], [0.5, 4.24, 41.27], [0.53, 4.31, 38.23], [2.61, 6.4, 38.38], [2.69, 6.48, 35.04], [0.43, 4.37, 35.37], [2.54, 2.04, 53.18], [0.49, 13.0, 53.1], [0.51, 13.02, 50.2], [2.54, 2.04, 50.21], [2.54, 2.04, 47.22], [0.5, 13.01, 47.22], [0.5, 13.01, 44.24], [2.54, 2.04, 44.24], [2.54, 2.04, 41.27], [0.5, 13.01, 41.27], [0.5, 13.09, 38.22], [2.54, 2.03, 38.26], [2.3, 2.28, 35.21], [0.1, 0.16, 35.01]], "relaxed_positions_A": [[2.04, 6.56, 7.59], [0.0, 4.23, 7.3], [4.09, 7.72, 7.54], [2.04, 2.47, 9.2], [4.09, 9.02, 9.47], [0.0, 1.4, 9.4], [2.05, 7.85, 9.52], [4.09, 4.76, 10.11], [2.05, 11.38, 10.21], [4.09, 0.33, 11.43], [2.05, 1.6, 11.49], [2.05, 6.71, 11.61], [4.09, 8.06, 11.58], [4.09, 4.71, 12.74], [2.05, 11.29, 12.74], [4.09, 1.18, 13.68], [2.05, 7.76, 13.68], [2.05, 2.44, 13.74], [0.0, 9.02, 13.74], [2.05, 6.58, 15.76], [2.05, 1.14, 15.76], [0.0, 4.08, 15.76], [0.0, 13.16, 15.76], [0.0, 7.72, 15.76], [2.05, 10.66, 15.76], [2.05, 2.44, 17.78], [0.0, 9.02, 17.78], [4.09, 1.18, 17.84], [2.05, 7.76, 17.84], [4.09, 4.71, 18.79], [2.05, 11.29, 18.79], [0.0, 0.24, 20.03], [2.05, 1.53, 20.03], [2.05, 6.82, 20.03], [4.09, 8.11, 20.03], [4.09, 4.71, 21.27], [2.05, 11.29, 21.27], [4.09, 1.18, 22.22], [2.05, 7.76, 22.22], [2.05, 2.44, 22.28], [0.0, 9.02, 22.28], [2.05, 6.58, 24.3], [2.05, 1.14, 24.3], [0.0, 4.08, 24.3], [0.0, 13.16, 24.3], [0.0, 7.72, 24.3], [2.05, 10.66, 24.3], [2.05, 2.44, 26.32], [0.0, 9.02, 26.32], [4.09, 1.18, 26.38], [2.05, 7.76, 26.38], [4.09, 4.63, 27.51], [2.05, 11.29, 27.31], [4.09, 0.17, 28.49], [2.05, 1.49, 28.5], [2.04, 6.9, 28.65], [4.09, 8.17, 28.57], [0.0, 4.84, 29.99], [2.04, 11.33, 29.86], [0.01, 1.29, 30.6], [2.04, 7.98, 30.68], [2.05, 2.43, 30.65], [4.08, 9.06, 30.83], [2.06, 1.2, 32.62], [0.02, 13.15, 32.61], [1.97, 10.77, 32.71], [2.56, 10.81, 53.23], [0.51, 8.61, 53.15], [0.53, 8.62, 50.25], [2.56, 10.81, 50.26], [2.56, 10.81, 47.27], [0.52, 8.61, 47.27], [0.52, 8.61, 44.29], [2.56, 10.81, 44.29], [2.56, 10.81, 41.32], [0.52, 8.61, 41.32], [0.57, 8.49, 38.45], [2.52, 10.86, 38.37], [3.23, 10.48, 35.62], [0.81, 8.37, 35.68], [2.56, 6.42, 53.23], [0.51, 4.22, 53.15], [0.53, 4.24, 50.25], [2.56, 6.42, 50.26], [2.56, 6.42, 47.27], [0.52, 4.23, 47.27], [0.52, 4.23, 44.29], [2.56, 6.42, 44.29], [2.56, 6.42, 41.32], [0.52, 4.23, 41.32], [0.51, 4.27, 38.3], [2.6, 6.38, 38.39], [2.67, 6.44, 35.17], [0.42, 4.31, 35.32], [2.56, 2.03, 53.23], [0.51, 12.99, 53.15], [0.53, 13.01, 50.25], [2.56, 2.04, 50.26], [2.56, 2.04, 47.27], [0.52, 13.0, 47.27], [0.52, 13.0, 44.29], [2.56, 2.04, 44.29], [2.56, 2.04, 41.32], [0.52, 13.0, 41.32], [0.49, 13.06, 38.3], [2.53, 2.03, 38.32], [2.31, 2.26, 35.31], [0.14, 0.13, 35.07]], "largest_force_eV_per_A": 0.064}, "notes_on_the_results": {"warnings": ["La₄O₄Se₃'s bare levels, and so the dipole, are those of its partly filled plane, and may be far from a real surface's. So may the line-up, where the crystals hardly bond."]}, "run_times": ["structure search with the learned potential PET-MAD and D3 (108 atoms): 108 s on 16 vCPUs (Intel Xeon).", "r²SCAN+rVV10 potentials and edges of a bulk crystal in our DFT code, 2 runs (2 to 11 atoms): 5 to 9 s each on 16 vCPUs (AMD EPYC).", "HSE06 band edges of a bulk crystal in our DFT code, 2 runs (2 to 11 atoms): 5 to 18 s each on 16 vCPUs (AMD EPYC).", "r²SCAN+rVV10 relaxation of a slab in our DFT code, 3 runs (42 to 108 atoms): 23 to 428 s each on 16 vCPUs (AMD EPYC, Intel Xeon).", "r²SCAN+rVV10 single point of a slab in our DFT code, 3 runs (42 to 108 atoms): 46 to 103 s each on 16 vCPUs (AMD EPYC, Intel Xeon)."]}